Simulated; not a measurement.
{"material": "P-6m2 LiPd(0001) on P-3m1 PtS₂(0001)", "family": "metals on semiconductors and insulators", "design": {"substrate": "PtS2", "film": "LiPd", "fit": 1}, "method": "One abrupt interface between two stoichiometric slabs in vacuum, at 0 K, with the film strained to the substrate. Indices are on the axes of each space group's standard setting. Each crystal was relaxed beforehand in r²SCAN+rVV10 in VASP. The learned potential PET-MAD ranked its faces and endings, and with D3 chose the arrangement, and but for magnetic metals and some other magnets set the film's thinning and inner displacements and each slab's far face, which DFT holds as they are. r²SCAN+rVV10 in our DFT code (PAW, 480 eV, dipole correction) relaxed up to 6 Å on each side of the interface, and the same atoms of each slab alone, for up to three pairs of endings. The values are those of the pair with the highest work of separation less the cost of its two cuts, which is the potential's less what the bare slabs gain in DFT. Band edges are those of the unstrained bulk crystals in HSE06, plus any spin–orbit shift from r²SCAN in VASP, lined up by the atoms' potentials in each slab's middle, and followed to the interface along any field there.", "check_against_measurements": {"summary": "The barriers were compared with published measurements on 249 pairs, whatever face was measured and with a pair's two barriers related by its measured gap, and were 0.45 eV off for electrons and 0.53 for holes (root mean square), with the largest misses on wide gaps. Their differences between two substrates under one metal beat predicting none, though for electrons only narrowly without the gaps of over 5 eV, but those between two metals on one substrate didn't: they were 0.44 eV off against 0.38, though 70% of those measured at 0.2 eV or more had the right sign. The works were compared with those of 62 pairs, mostly from liquid drops on ceramics or glass and then raised by 28% (the median by which the solid metals' calculated surface energies exceed their liquids' measured surface tensions), and were 0.76 J/m² too high on average, most of all on nitrides, SiC and diamond, and their differences were worse than predicting none (1.04 against 0.54 J/m²). The dipole is unchecked. Where two metals' barriers were calculated to differ by 0.65 eV or more, the measured difference was typically a third of that, so a ranking of metals is the calculation's, and may not hold in real contacts. The 25 electron barriers that were calculated at 0.6 eV or less, with 1.5 eV or more for holes, were 0.5 eV too low on average. About a fifth of the library was added after this comparison: most of its magnets, ordered alloys and semimetals, every crystal of over 24 atoms, and those with Pr, Nd or a noble gas. Eleven electron barriers with those metals, seven of them Cr's, were then 0.77 eV off, or 0.43 without Cr on BN, which was 2.2 eV too low. Three more were stopped unfinished.", "properties": {"electron barrier": {"bar": "missed, with an error in a change of substrate of 0.63 eV, against a bar of 0.40 and 1.31 for predicting no change", "least_change_taken_as_resolved": "0.65 eV"}, "hole barrier": {"bar": "missed, with an error in a change of substrate of 0.80 eV, against a bar of 0.40 and 1.71 for predicting no change", "least_change_taken_as_resolved": "0.8 eV"}}, "failed": {"a barrier's change between two metals on one substrate": "an error of 0.44 eV, against a bar of 0.40 and 0.38 for predicting no change", "work of separation": "an error in a change of 1.04 J/m², against a bar of 0.45 and 0.54 for predicting no change"}}, "known_limit": "Against measurements of liquid metals on crystals with a gap, this method's works of separation did worse than predicting no change. They are those of ideal, clean faces, and can be many times the measured ones, above all on diamond, SiC and nitrides.", "warnings": ["Nothing tests how far the two crystals would react in time, or whether this interface could be grown. Other faces, endings or oxygen contents can give very different values."], "substrate": {"formula": "PtS2", "space_group": "P-3m1", "lattice_lengths_A": [3.556, 3.556, 5.094], "face": "(0001)", "cells_in_the_ending": 1, "outer_planes_before_relaxing": "S, Pt at 1.2 Å, S at 2.5 Å", "on_the_relaxed_bare_face": "each element's outermost atom lies at a depth of 0.0 Å for S and 1.2 Å for Pt", "hse06_gap_eV": 1.2, "r2scan_rvv10_gap_without_spin_orbit_coupling_eV": 0.73, "spin_orbit_coupling_included": true, "bare_ionisation_energy_eV": 5.98, "bare_electron_affinity_eV": 4.78}, "film": {"formula": "LiPd", "space_group": "P-6m2", "lattice_lengths_A": [2.76, 2.76, 4.127], "face": "(0001)", "cells_in_the_ending": 1, "outer_planes_before_relaxing": "Li, Pd at 2.1 Å", "on_the_relaxed_bare_face": "each element's outermost atom lies at a depth of 0.0 Å for Li and 2.0 Å for Pd", "note": "The lattice lengths are the unstrained crystal's, and the bare levels the strained film's.", "bare_work_function_eV": 3.9}, "fit": "7 cells of LiPd(0001) on 4 of PtS₂(0001), with [5-4-10] along [11-20], in 43.8 Å² and 102 atoms; the film is strained by −2.6% and −2.6% in the plane and +1.1% along its normal", "values": {"electron_barrier_eV": 0.62, "hole_barrier_eV": 0.58, "work_of_separation_J_per_m2": 1.73, "shortest_distance_across_A": 2.18, "interface_dipole_eV": -1.49}, "standard_errors": {}, "definitions": {"electron_barrier_eV": "The substrate's conduction edge less the Fermi level.", "hole_barrier_eV": "The Fermi level less the substrate's valence edge.", "work_of_separation_J_per_m2": "The energy to part the interface into two relaxed slabs, with the film still strained.", "shortest_distance_across_A": "The shortest distance between an atom of the substrate and one of the film.", "interface_dipole_eV": "How far joining raises the film's levels against the substrate's, from where a common vacuum level puts them."}, "search": ["the learned potential PET-MAD, with D3's dispersion, relaxed 32 placings of 2 pairs of endings, and has a work of separation of 2.52 J/m² for this one", "PtS₂ ends, before relaxing and in one cell of its face, in S, Pt at 1.2 Å, S at 2.5 Å", "LiPd ends, before relaxing and in one cell of its face, in Li, Pd at 2.1 Å"], "other_endings": ["in the same DFT with LiPd ending in Pd, Li at 2.1 Å, which ranks 0.73 J/m² behind: electron barrier 0.70 eV, hole barrier 0.50 eV, dipole −0.26 eV and work of separation 0.99 J/m², with a bare work function of 5.22 eV for LiPd and Pd–S nearest across (its joined cell's furthest atom, of Pt, moved 0.09 Å)"], "bonding": "shortest distance across 2.18 Å (Li–S, the film's atom first); contacts within 1.17 times their covalent radii and 0.7 Å of both atoms' shortest: Li–S 29.7 per nm² at 2.18–2.62 Å, Li–Pt 6.8 per nm² at 2.95–3.00 Å", "structure": {"cell_A": [[7.112, 0.0, 0.0], [-3.556, 6.159, 0.0], [0.0, 0.0, 48.0]], "symbols": "S Pt S S Pt S S Pt S S Pt S S Pt S S Pt S S Pt S S Pt S S Pt S S Pt S S Pt S S Pt S S Pt S S Pt S S Pt S S Pt S S Pt S S Pt S S Pt S S Pt S Pd Li Pd Li Pd Li Pd Li Pd Li Pd Li Pd Li Pd Li Pd Li Pd Li Pd Li Pd Li Pd Li Pd Li Pd Li Pd Li Pd Li Pd Li Pd Li Pd Li Pd Li", "substrate_atoms": 60, "positions_from_the_learned_potential_A": [[1.77, 1.02, 6.59], [3.55, 6.15, 7.82], [-0.0, 2.05, 9.04], [1.78, 1.03, 11.67], [0.0, 0.0, 12.9], [-0.0, 2.05, 14.12], [1.78, 1.03, 16.76], [0.0, 0.0, 17.99], [-0.0, 2.05, 19.22], [1.78, 1.03, 21.86], [0.0, 0.0, 23.08], [-0.0, 2.05, 24.31], [1.78, 1.02, 26.82], [-3.55, 6.16, 28.03], [-0.01, 2.05, 29.42], [-0.0, 4.1, 6.59], [5.33, 3.07, 7.82], [-1.78, 5.13, 9.04], [-0.0, 4.11, 11.67], [-1.78, 3.08, 12.9], [-1.78, 5.13, 14.12], [-0.0, 4.11, 16.76], [-1.78, 3.08, 17.99], [-1.78, 5.13, 19.22], [-0.0, 4.11, 21.86], [-1.78, 3.08, 23.08], [-1.78, 5.13, 24.31], [0.01, 4.09, 26.83], [5.33, 3.07, 28.04], [-1.77, 5.13, 29.37], [5.33, 1.02, 6.59], [-0.0, 6.15, 7.82], [3.55, 2.05, 9.04], [5.33, 1.03, 11.67], [3.56, 0.0, 12.9], [3.56, 2.05, 14.12], [5.33, 1.03, 16.76], [3.56, 0.0, 17.99], [3.56, 2.05, 19.22], [5.33, 1.03, 21.86], [3.56, 0.0, 23.08], [3.56, 2.05, 24.31], [5.34, 1.02, 26.82], [0.01, 6.14, 28.03], [3.55, 2.03, 29.41], [3.55, 4.1, 6.59], [1.77, 3.07, 7.82], [1.77, 5.13, 9.04], [3.56, 4.11, 11.67], [1.78, 3.08, 12.9], [1.78, 5.13, 14.12], [3.56, 4.11, 16.76], [1.78, 3.08, 17.99], [1.78, 5.13, 19.22], [3.56, 4.11, 21.86], [1.78, 3.08, 23.08], [1.78, 5.13, 24.31], [3.56, 4.1, 26.83], [1.78, 3.07, 28.05], [1.8, 5.12, 29.41], [1.27, 0.37, 41.41], [2.28, 1.54, 39.41], [1.27, 0.38, 37.3], [2.32, 1.56, 35.26], [1.26, 0.4, 33.27], [1.91, 1.55, 31.11], [-0.77, 2.13, 41.41], [0.25, 3.3, 39.41], [-0.76, 2.14, 37.3], [0.24, 3.28, 35.26], [-0.74, 2.14, 33.12], [0.44, 3.68, 31.12], [2.28, 5.65, 41.41], [-0.26, 0.66, 39.41], [2.29, 5.66, 37.3], [-0.28, 0.66, 35.24], [2.28, 5.65, 33.11], [6.75, 0.35, 30.98], [4.31, 3.89, 41.41], [-1.78, 5.06, 39.41], [4.32, 3.9, 37.3], [-1.77, 5.07, 35.29], [4.31, 3.88, 33.27], [-1.78, 5.08, 31.56], [3.81, 1.25, 41.41], [4.82, 2.42, 39.41], [3.81, 1.26, 37.3], [4.84, 2.42, 35.24], [3.81, 1.27, 33.11], [5.19, 2.51, 31.01], [-0.26, 4.77, 41.41], [0.76, 5.94, 39.41], [-0.25, 4.78, 37.3], [0.77, 5.97, 35.24], [-0.23, 4.79, 33.27], [4.04, 0.1, 30.96], [1.77, 3.01, 41.41], [2.79, 4.18, 39.41], [1.78, 3.02, 37.3], [2.77, 4.22, 35.26], [1.78, 3.02, 33.19], [3.0, 3.91, 31.11]], "relaxed_positions_A": [[1.77, 1.02, 6.59], [3.55, 6.15, 7.82], [-0.0, 2.05, 9.04], [1.78, 1.03, 11.67], [0.0, 0.0, 12.9], [0.0, 2.05, 14.12], [1.78, 1.03, 16.76], [0.0, 0.0, 17.99], [0.0, 2.05, 19.22], [1.78, 1.03, 21.86], [0.0, 0.0, 23.08], [0.0, 2.05, 24.31], [1.77, 1.03, 26.8], [-3.55, 6.15, 28.01], [-0.01, 2.05, 29.42], [-0.0, 4.1, 6.59], [5.33, 3.07, 7.82], [-1.78, 5.13, 9.04], [0.0, 4.11, 11.67], [-1.78, 3.08, 12.9], [-1.78, 5.13, 14.12], [0.0, 4.11, 16.76], [-1.78, 3.08, 17.99], [-1.78, 5.13, 19.22], [0.0, 4.11, 21.86], [-1.78, 3.08, 23.08], [-1.78, 5.13, 24.31], [0.01, 4.09, 26.81], [5.33, 3.07, 28.01], [-1.77, 5.12, 29.39], [5.33, 1.02, 6.59], [-0.0, 6.15, 7.82], [3.55, 2.05, 9.04], [5.33, 1.03, 11.67], [3.56, 0.0, 12.9], [3.56, 2.05, 14.12], [5.33, 1.03, 16.76], [3.56, 0.0, 17.99], [3.56, 2.05, 19.22], [5.33, 1.03, 21.86], [3.56, 0.0, 23.08], [3.56, 2.05, 24.31], [5.33, 1.01, 26.81], [-0.0, 6.14, 28.01], [3.54, 2.02, 29.41], [3.55, 4.1, 6.59], [1.77, 3.07, 7.82], [1.77, 5.13, 9.04], [3.56, 4.11, 11.67], [1.78, 3.08, 12.9], [1.78, 5.13, 14.12], [3.56, 4.11, 16.76], [1.78, 3.08, 17.99], [1.78, 5.13, 19.22], [3.56, 4.11, 21.86], [1.78, 3.08, 23.08], [1.78, 5.13, 24.31], [3.56, 4.09, 26.81], [1.78, 3.06, 28.02], [1.81, 5.1, 29.42], [1.26, 0.38, 41.5], [2.28, 1.55, 39.5], [1.27, 0.39, 37.39], [2.33, 1.56, 35.33], [1.25, 0.41, 33.31], [1.9, 1.55, 31.13], [-0.77, 2.14, 41.5], [0.25, 3.31, 39.5], [-0.76, 2.15, 37.39], [0.24, 3.28, 35.33], [-0.75, 2.14, 33.16], [0.44, 3.68, 31.14], [2.28, 5.66, 41.5], [-0.26, 0.67, 39.5], [2.29, 5.67, 37.39], [-0.27, 0.67, 35.31], [2.28, 5.66, 33.15], [6.74, 0.32, 30.94], [4.31, 3.9, 41.5], [-1.78, 5.07, 39.5], [4.32, 3.91, 37.39], [-1.78, 5.08, 35.36], [4.31, 3.88, 33.31], [-1.78, 5.09, 31.57], [3.81, 1.26, 41.5], [4.82, 2.43, 39.5], [3.81, 1.27, 37.39], [4.84, 2.43, 35.31], [3.81, 1.27, 33.15], [5.21, 2.53, 30.96], [-0.26, 4.78, 41.5], [0.76, 5.95, 39.5], [-0.25, 4.79, 37.39], [0.77, 5.98, 35.31], [-0.22, 4.79, 33.31], [4.03, 0.11, 30.92], [1.77, 3.02, 41.5], [2.79, 4.19, 39.5], [1.78, 3.03, 37.39], [2.77, 4.23, 35.33], [1.78, 3.03, 33.23], [3.01, 3.89, 31.13]], "largest_force_eV_per_A": 0.033}, "run_times": ["structure search with the learned potential PET-MAD and D3 (102 atoms): 192 s on 16 vCPUs (AMD EPYC).", "r²SCAN+rVV10 potentials and edges of a bulk crystal in our DFT code (3 atoms): 4 s on 16 vCPUs (AMD EPYC).", "HSE06 band edges of a bulk crystal in our DFT code (3 atoms): 6 s on 16 vCPUs (Intel Xeon).", "r²SCAN+rVV10 relaxation of a slab in our DFT code, 5 runs (42 to 102 atoms): 59 to 862 s each on 16 vCPUs (Intel Xeon).", "r²SCAN+rVV10 single point of a slab in our DFT code, 5 runs (42 to 102 atoms): 52 to 330 s each on 16 vCPUs (Intel Xeon)."]}